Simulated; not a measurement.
{"series": "Reactions with Si2Cl6 in the gas: silylation, by its Si–SiCl3, at a precursor's H", "what_changes": "the precursor, which may be a fragment of one or the product of its earlier exchanges, and may never have been made", "about": "These values are gathered from the members' own records, and the series may have further members that aren't given here. A pair of members is compared in the methods that have both. The methods disagree on it if two put it in opposite orders, each by more than any stated margin, and it's otherwise too close to tell if one is within that margin. Signs are counted likewise. A percentage is null where the mean size is within the margin. Agreement between methods doesn't show that they're right.", "quantities": [{"quantity": "the reaction's enthalpy at 298 K, in kJ/mol", "methods_and_checks": ["Single points in def2-TZVPD in PySCF, on ωB97X-D3(BJ) structures (or in a few cases ωB97X-V's) that the learned potential OrbMol-v2 proposed, with harmonic thermal terms. Each is one reaction of free molecules in the gas, which was listed by rule, and the pair may react faster in another way. Against measurements on small molecules, ωB97M-V missed three of our five marks. Its reaction enthalpies are off by 7 kJ/mol on average (8%) in 27 cases with no transition metal, which passed, and by 20 (24%) in 14 with one, which missed. Its 16 rates of abstraction are off threefold on average, which passed. Its 12 other rates are off twentyfold, and their changes between like cases by 106%, which missed. The worst are its only two of transition metals: Ti(NMe2)4 with NH3 is ten million times too slow, for no known reason, and Fe(CO)4 with H2, which changes spin, 20,000 times too fast. Its 20 activation energies are off by 7 kJ/mol (42%), which missed. In that order CCSD(T), which lacks that Ti case, is off by 6%, 16%, elevenfold, eightfold and 21%. Four more cases have no calculated rate. Nearly all the rates are of silanes and germanes, and none is of Mo, W, Ru, Rh or Ir, nor of an exchange between centres, a silylation, an addition to an oxo or a transfer of O."], "members": [{"member": "AlH(CH3)2 + Si2Cl6 → Al(SiCl3)(CH3)2 + SiHCl3", "note": "Its own record has doubts.", "ωB97M-V": -16.8, "PW6B95-D3(BJ)": -18.6, "PBE0-D3(BJ)": -17.7, "r²SCAN-D4": -16.3}, {"member": "GeH4 + Si2Cl6 → GeH3SiCl3 + SiHCl3", "ωB97M-V": -19.3, "PW6B95-D3(BJ)": -16.0, "PBE0-D3(BJ)": -13.9, "r²SCAN-D4": -15.6}, {"member": "MoH2Cp2 + Si2Cl6 → MoH(SiCl3)Cp2 + SiHCl3 (Cp is cyclopentadienyl, C5H5)", "note": "Its own record has doubts.", "ωB97M-V": -96.4, "PW6B95-D3(BJ)": -94.7, "PBE0-D3(BJ)": -83.1, "r²SCAN-D4": -73.2}, {"member": "SiH2Cl2 + Si2Cl6 → SiHCl2SiCl3 + SiHCl3", "ωB97M-V": 1.1, "PW6B95-D3(BJ)": 1.1, "PBE0-D3(BJ)": 1.2, "r²SCAN-D4": 1.1}, {"member": "SiH2I2 + Si2Cl6 → SiHI2SiCl3 + SiHCl3", "ωB97M-V": -9.7, "PW6B95-D3(BJ)": -11.8, "PBE0-D3(BJ)": -10.5, "r²SCAN-D4": -8.7}, {"member": "SiH3N(CH3)2 + Si2Cl6 → CH3N(CH3)SiH2SiCl3 + SiHCl3", "ωB97M-V": -11.9, "PW6B95-D3(BJ)": -12.3, "PBE0-D3(BJ)": -12.1, "r²SCAN-D4": -11.9}, {"member": "WH2Cp2 + Si2Cl6 → WH(SiCl3)Cp2 + SiHCl3 (Cp is cyclopentadienyl, C5H5)", "note": "Its own record has doubts.", "ωB97M-V": -92.6, "PW6B95-D3(BJ)": -90.5, "PBE0-D3(BJ)": -79.2, "r²SCAN-D4": -69.9}], "agreement": {"margin": 4.0, "all methods": {"on_each_member's_sign": {"agree": 6, "disagree": 0, "too_close_to_tell": 1}, "on_each_pair's_order": {"agree": 16, "disagree": 0, "too_close_to_tell": 5}}, "PW6B95-D3(BJ) against ωB97M-V": {"on_each_member's_sign": {"agree": 6, "disagree": 0, "too_close_to_tell": 1}, "on_each_pair's_order": {"agree": 17, "disagree": 0, "too_close_to_tell": 4}, "mean_difference": 0.4, "mean_absolute_difference_as_percent_of_the_mean_size": 4.6, "mean_absolute_difference_in_changes_between_members_as_percent_of_their_mean_size": 5.6}, "PBE0-D3(BJ) against ωB97M-V": {"on_each_member's_sign": {"agree": 6, "disagree": 0, "too_close_to_tell": 1}, "on_each_pair's_order": {"agree": 16, "disagree": 0, "too_close_to_tell": 5}, "mean_difference": 4.33, "mean_absolute_difference_as_percent_of_the_mean_size": 13.8, "mean_absolute_difference_in_changes_between_members_as_percent_of_their_mean_size": 16.5}, "r²SCAN-D4 against ωB97M-V": {"on_each_member's_sign": {"agree": 6, "disagree": 0, "too_close_to_tell": 1}, "on_each_pair's_order": {"agree": 17, "disagree": 0, "too_close_to_tell": 4}, "mean_difference": 7.3, "mean_absolute_difference_as_percent_of_the_mean_size": 20.6, "mean_absolute_difference_in_changes_between_members_as_percent_of_their_mean_size": 25.4}}}, {"quantity": "the enthalpy of the fastest path's highest saddle over the free reactants at 298 K, in kJ/mol", "methods_and_checks": ["Single points in def2-TZVPD in PySCF, on ωB97X-D3(BJ) structures (or in a few cases ωB97X-V's) that the learned potential OrbMol-v2 proposed, with harmonic thermal terms. Each is one reaction of free molecules in the gas, which was listed by rule, and the pair may react faster in another way. Against measurements on small molecules, ωB97M-V missed three of our five marks. Its reaction enthalpies are off by 7 kJ/mol on average (8%) in 27 cases with no transition metal, which passed, and by 20 (24%) in 14 with one, which missed. Its 16 rates of abstraction are off threefold on average, which passed. Its 12 other rates are off twentyfold, and their changes between like cases by 106%, which missed. The worst are its only two of transition metals: Ti(NMe2)4 with NH3 is ten million times too slow, for no known reason, and Fe(CO)4 with H2, which changes spin, 20,000 times too fast. Its 20 activation energies are off by 7 kJ/mol (42%), which missed. In that order CCSD(T), which lacks that Ti case, is off by 6%, 16%, elevenfold, eightfold and 21%. Four more cases have no calculated rate. Nearly all the rates are of silanes and germanes, and none is of Mo, W, Ru, Rh or Ir, nor of an exchange between centres, a silylation, an addition to an oxo or a transfer of O."], "members": [{"member": "AlH(CH3)2 + Si2Cl6 → Al(SiCl3)(CH3)2 + SiHCl3", "note": "Its own record has doubts.", "ωB97M-V": 55.5, "PW6B95-D3(BJ)": 39.5, "PBE0-D3(BJ)": 41.6, "r²SCAN-D4": 49.0}, {"member": "GeH4 + Si2Cl6 → GeH3SiCl3 + SiHCl3", "ωB97M-V": 268.8, "PW6B95-D3(BJ)": 250.1, "PBE0-D3(BJ)": 251.8, "r²SCAN-D4": 261.4}, {"member": "MoH2Cp2 + Si2Cl6 → MoH(SiCl3)Cp2 + SiHCl3 (Cp is cyclopentadienyl, C5H5)", "note": "Its own record has doubts.", "ωB97M-V": 80.3, "PW6B95-D3(BJ)": 58.8, "PBE0-D3(BJ)": 60.9, "r²SCAN-D4": 76.5}, {"member": "SiH2Cl2 + Si2Cl6 → SiHCl2SiCl3 + SiHCl3", "ωB97M-V": 269.9, "PW6B95-D3(BJ)": 249.5, "PBE0-D3(BJ)": 249.6, "r²SCAN-D4": 258.8}, {"member": "SiH2I2 + Si2Cl6 → SiHI2SiCl3 + SiHCl3", "ωB97M-V": 267.2, "PW6B95-D3(BJ)": 241.3, "PBE0-D3(BJ)": 243.7, "r²SCAN-D4": 257.5}, {"member": "SiH3N(CH3)2 + Si2Cl6 → CH3N(CH3)SiH2SiCl3 + SiHCl3", "ωB97M-V": 200.1, "PW6B95-D3(BJ)": 182.0, "PBE0-D3(BJ)": 181.5, "r²SCAN-D4": 189.7}, {"member": "WH2Cp2 + Si2Cl6 → WH(SiCl3)Cp2 + SiHCl3 (Cp is cyclopentadienyl, C5H5)", "note": "Its own record has doubts.", "ωB97M-V": 73.1, "PW6B95-D3(BJ)": 56.2, "PBE0-D3(BJ)": 60.3, "r²SCAN-D4": 80.4}], "agreement": {"margin": 4.0, "all methods": {"on_each_member's_sign": {"agree": 7, "disagree": 0}, "on_each_pair's_order": {"agree": 17, "disagree": 0, "too_close_to_tell": 4}}, "PW6B95-D3(BJ) against ωB97M-V": {"on_each_member's_sign": {"agree": 7, "disagree": 0}, "on_each_pair's_order": {"agree": 17, "disagree": 0, "too_close_to_tell": 4}, "mean_difference": -19.6, "mean_absolute_difference_as_percent_of_the_mean_size": 11.3, "mean_absolute_difference_in_changes_between_members_as_percent_of_their_mean_size": 3.4}, "PBE0-D3(BJ) against ωB97M-V": {"on_each_member's_sign": {"agree": 7, "disagree": 0}, "on_each_pair's_order": {"agree": 17, "disagree": 0, "too_close_to_tell": 4}, "mean_difference": -17.9, "mean_absolute_difference_as_percent_of_the_mean_size": 10.3, "mean_absolute_difference_in_changes_between_members_as_percent_of_their_mean_size": 3.9}, "r²SCAN-D4 against ωB97M-V": {"on_each_member's_sign": {"agree": 7, "disagree": 0}, "on_each_pair's_order": {"agree": 17, "disagree": 0, "too_close_to_tell": 4}, "mean_difference": -5.94, "mean_absolute_difference_as_percent_of_the_mean_size": 4.6, "mean_absolute_difference_in_changes_between_members_as_percent_of_their_mean_size": 5.9}}}]}